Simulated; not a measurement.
{"title": "Electromigration barriers: the Al antisite with a vacancy in Al3Zr", "crystal": {"formula": "Al3Zr", "structure": "L12", "space group": "Pm-3m (221)", "r²SCAN conventional cell's edges in Å, and its angles": [4.086, 4.086, 4.086, 90.0, 90.0, 90.0]}, "method": "Plane-wave PAW DFT in our DFT code, in a periodic cell of 108 sites, at the perfect crystal's lattice at 0 K, with no spin–orbit coupling or zero-point energy. The learned potential PET-MAD proposed the starting structures, and gives none of the values. Structures and vibrations are r²SCAN's, without spin, with 0.25 eV of Gaussian smearing and k-points about 0.26 Å⁻¹ apart. Energies are single points on an interpolated mesh that is three times as fine, extrapolated from 0.15 eV of smearing to none, each with a search for lower electronic and magnetic states at 0.36 Å⁻¹. PBEsol and RPBE take those structures, scaled to their own volumes of the crystal. The smooth cutoff's middle is 360 eV in r²SCAN and 360 eV in the others. Each energy is corrected to zero pressure, by r²SCAN's stress and bulk modulus. The vibrations of form 2 and the saddle of hop 5 were run separately.", "lab_check": "This method missed its lab check. The main method differed from the measured values of 12 energies of vacancies' formation and migration by 12% on average; 5 elements' activation energies of self-diffusion by 3% on average; 5 elements' diffusion coefficients at high temperatures by a factor of 6.9 on average (all too low); 7 tracers' activation energies in compounds by 27% on average (5 too high); and 4 tracers' diffusion coefficients in compounds by a factor of 110 on average (all too low). Those are in Al, Co, Cu, Mo, MoSi2, Ni2Si, Ni3Al, NiAl, TiAl and W, and we found no firm value for Ru, Rh or Ir. Only the compounds' tracers were outside our limits. Compounds were taken as exactly stoichiometric, though a slight excess of one element can move their energies by more than these misses.", "our_tests": "In r²SCAN, in five or six crystals of high symmetry, cells of over twice the size moved 24 single defects' formation energies by 2% on average (0.13 eV at most), and 10 vacancies' barriers by 2% (0.08 eV). One of those cells' 9 searches for an interstitial missed its lowest form, by 0.2 eV. Denser k-points moved such energies by under 1% on average, and prefactors by up to threefold. A second search, on another potential, repeated 20 of 20 defects' barriers, and VASP's single points differed on 13 by under 1% on average (0.04 eV at most). A search can still miss a lower form or route. ", "about": "As this defect travels it carries 1 Al atom with it and 2 Zr atoms the other way. A migration barrier is the highest saddle of the lowest route found on which the defect advances without end, over the lowest form that has the same atoms, which needn't lie on that route. How much it carries depends on its number too, so the activation energy adds its formation energy, with atoms taken from or given to the bulk. That is an effective energy at 300 °C, with the chemical potentials that the bulk's single defects set at the exact composition. Rates are from classical harmonic transition-state theory, with the forms in equilibrium with each other, and are poor for barriers under about 0.15 eV. All methods use r²SCAN's vibrations of all the free atoms, in which any mode under 1.0 THz counts as that, but for a saddle's unstable one. Diffusion is that of a walk on the listed hops. A hop with no prefactor of its own takes that of r²SCAN's limiting one, and a form with no vibrations of its own takes the entropy of r²SCAN's lowest. The walk's count of parallel paths can be threefold off. The temperatures stand for a working chip, an accelerated test and the hottest step in making its wiring, at zero pressure. The current's force isn't calculated here. Lengths are in Å, volumes in Å³, charges in e and moments in μB. Bader charges are rough, and are left out where the program found their basins unstable.", "search": {"about": "The potential tried hops of near atoms of either element into an empty site, and of two in a chain where one alone fell back. The defect had to stay within about 5 Å across, with at most three further misplaced atoms or empty sites. It sought no saddle over 7 eV. r²SCAN screened the likely hops by single points, and refined the lowest routes by climbing-image elastic bands.", "on the potential": {"forms": 35, "elastic bands": 64}, "in r²SCAN": {"single points": 27, "relaxations": 9, "elastic bands": 6}}, "effective formation energy of its lowest form, eV": {"r²SCAN": 2.4, "PBEsol": 2.42, "RPBE": 2.11, "spread": "0.30 eV, or 13% of their mean size"}, "binding energy of form 1 against its parts far apart (Zr vacancy and Al on Zr's site), in eV, positive if bound": {"r²SCAN": -0.07, "PBEsol": -0.07, "RPBE": -0.08}, "supercell": [[12.259, 0.0, 0.0], [0.0, 12.259, 0.0], [0.0, 0.0, 12.259]], "perfect crystal, in r²SCAN": {"Al": {"mean Bader charge": -0.26, "mean Bader volume": 17.2}, "Zr": {"mean Bader charge": 0.79, "mean Bader volume": 16.5}}, "forms, with energies over each method's lowest": [{"form": 1, "energy, eV": {"r²SCAN": 0.0, "PBEsol": 0.0, "RPBE": 0.0}, "in r²SCAN": {"parts": [{"part": "Zr vacancy", "neighbours": {"Al": "11 at 2.80, 1 at 2.87"}, "neighbours in the perfect cell": {"Al": "12 at 2.89"}, "neighbours' mean Bader charges": {"Al": -0.2}}, {"part": "Al on Zr's site", "neighbours": {"Al": "4 at 2.79, 3 at 2.83, 4 at 2.85, 1 at 2.88"}, "Bader charge": 0.12, "Bader volume": 15.5}], "the parts' distances from each other, from an antisite's lattice site": [5.78], "structure": {"elements, in order": "Al82Zr25", "positions": [[-0.0003, 2.0603, 2.0604], [1.99, 0.0022, 2.0145], [1.9909, 2.0143, 0.0019], [-0.0001, 2.1172, 6.0671], [2.045, 0.0072, 6.1163], [1.9757, 2.094, 4.0885], [-0.0003, 1.9892, 10.2573], [1.9839, 0.0044, 10.2663], [2.0205, 2.0457, 8.1655], [0.0, 6.0671, 2.117], [1.975, 4.0887, 2.0947], [2.0449, 6.1167, 0.0075], [0.0002, 6.0685, 6.0691], [1.9877, 4.0861, 6.0719], [1.9878, 6.0721, 4.0862], [0.0003, 6.1338, 10.1997], [2.04, 4.0828, 10.2223], [2.0307, 6.1164, 8.165], [-0.0005, 10.2583, 1.9891], [2.0199, 8.1656, 2.0459], [1.9833, 10.2669, 0.0052], [0.0001, 10.1991, 6.1334], [2.0307, 8.165, 6.1163], [2.0394, 10.2222, 4.0828], [0.0001, 10.2743, 10.2743], [2.0305, 8.1693, 10.2243], [2.0307, 10.2238, 8.1689], [4.0759, 2.0464, 2.0466], [6.1295, 0.0023, 2.0552], [6.1294, 2.0548, 0.0024], [4.0752, 2.0557, 6.117], [6.1295, 0.0031, 6.1293], [6.1297, 2.0389, 4.0853], [4.0773, 2.0339, 10.2222], [6.1294, 0.0164, 10.1994], [6.1294, 2.0439, 8.1696], [4.0749, 6.1173, 2.0558], [6.1298, 4.0857, 2.0387], [6.1295, 6.1296, 0.003], [4.0649, 6.1174, 6.1172], [6.1296, 4.0761, 6.1365], [6.1297, 6.1366, 4.0761], [4.0784, 6.1292, 10.2136], [6.1292, 4.0827, 10.2143], [6.1294, 6.1297, 8.1779], [4.0774, 10.2221, 2.0343], [6.1297, 8.1696, 2.0441], [6.1295, 10.1991, 0.0167], [4.0785, 10.2133, 6.1289], [6.1296, 8.1779, 6.1296], [6.1297, 10.214, 4.0829], [4.0606, 10.2244, 10.2246], [6.1295, 8.1586, 10.214], [6.1295, 10.214, 8.1583], [8.1829, 2.0467, 2.0467], [10.268, 0.0021, 2.0157], [10.2669, 2.0158, 0.002], [8.184, 2.0558, 6.1172], [10.2142, 0.0072, 6.1166], [10.2837, 2.0947, 4.0882], [8.1811, 2.0341, 10.222], [10.2745, 0.0049, 10.2653], [10.2389, 2.0457, 8.1655], [8.1843, 6.1173, 2.0557], [10.2833, 4.0887, 2.0942], [10.2143, 6.1167, 0.0074], [8.1941, 6.1174, 6.1175], [10.2708, 4.0863, 6.0728], [10.2715, 6.0717, 4.0864], [8.1803, 6.1292, 10.2134], [10.2192, 4.0829, 10.2221], [10.2286, 6.1164, 8.1649], [8.1815, 10.2218, 2.0343], [10.2392, 8.1656, 2.046], [10.275, 10.2661, 0.0049], [8.1804, 10.2134, 6.1291], [10.2285, 8.1649, 6.1165], [10.2196, 10.222, 4.0827], [8.1982, 10.2241, 10.2242], [10.2288, 8.1692, 10.2242], [10.2288, 10.2241, 8.1693], [-0.0025, 0.0562, 0.0536], [0.0004, -0.0002, 8.1234], [0.0001, 4.1276, -0.0104], [0.0, -0.0103, 4.1284], [0.0002, 4.0883, 8.1782], [0.0001, 8.1237, 0.0002], [0.0, 8.1772, 4.0888], [0.0001, 8.1672, 8.1671], [4.1198, 0.006, 0.0066], [4.0881, -0.0003, 4.0883], [4.0799, 0.0059, 8.1606], [4.0878, 4.0883, 0.0002], [4.0902, 4.0797, 4.0794], [4.0781, 4.0805, 8.177], [4.08, 8.1609, 0.0063], [4.0782, 8.1773, 4.0805], [4.0702, 8.1725, 8.1726], [8.1392, 0.006, 0.0064], [8.1712, 0.0, 4.0884], [8.1792, 0.006, 8.1608], [8.1712, 4.0882, -0.0005], [8.1695, 4.0798, 4.0797], [8.1805, 4.0805, 8.1775], [8.1793, 8.1609, 0.0061], [8.1813, 8.1769, 4.0805], [8.1891, 8.1725, 8.1725]]}}}, {"form": 2, "energy, eV": {"r²SCAN": 0.05, "PBEsol": 0.05, "RPBE": 0.06}, "in r²SCAN": {"parts": ["Zr vacancy", "Al on Zr's site"], "the parts' distances from each other, from an antisite's lattice site": [4.09], "its vibrations' entropy over form 1's, with thermal expansion, in k": -0.2, "its share of these defects at 300 °C": 0.13}}, {"form": 3, "energy, eV": {"r²SCAN": 1.47, "PBEsol": 1.3, "RPBE": 1.23}, "in r²SCAN": {"parts": ["Al vacancy", "Al on Zr's site", "Al on Zr's site"], "the parts' distances from each other, from an antisite's lattice site": [2.89, 2.89, 4.09]}}, {"form": 4, "energy, eV": {"r²SCAN": 1.47, "PBEsol": 1.34, "RPBE": 1.26}, "in r²SCAN": {"parts": ["Al vacancy", "Al on Zr's site", "Al on Zr's site"], "the parts' distances from each other, from an antisite's lattice site": [2.89, 5.0, 4.09]}}, {"form": 5, "energy, eV": {"r²SCAN": 1.57, "PBEsol": 1.42, "RPBE": 1.34}, "in r²SCAN": {"parts": ["Al vacancy", "Al on Zr's site", "Al on Zr's site"], "the parts' distances from each other, from an antisite's lattice site": [2.89, 5.0, 5.78]}}, {"form": 6, "energy, eV": {"r²SCAN": 1.57, "PBEsol": 1.4, "RPBE": 1.34}, "in r²SCAN": {"parts": ["Al vacancy", "Al on Zr's site", "Al on Zr's site"], "the parts' distances from each other, from an antisite's lattice site": [2.89, 2.89, 5.78]}}, {"form": 7, "energy, eV": {"r²SCAN": 2.38, "PBEsol": 2.22, "RPBE": 2.04}, "in r²SCAN": {"parts": ["Zr vacancy", "Al on Zr's site", "Al on Zr's site", "Zr on Al's site"], "the parts' distances from each other, from an antisite's lattice site": [4.09, 5.78, 2.89, 4.09, 2.89, 5.0]}}, {"form": 8, "energy, eV": {"r²SCAN": 2.45, "PBEsol": 2.29, "RPBE": 2.11}, "in r²SCAN": {"parts": ["Zr vacancy", "Al on Zr's site", "Al on Zr's site", "Zr on Al's site"], "the parts' distances from each other, from an antisite's lattice site": [4.09, 4.09, 2.89, 5.78, 2.89, 5.0]}}, {"form": 9, "energy, eV": {"r²SCAN": 3.13, "PBEsol": 2.83, "RPBE": 2.63}, "in r²SCAN": {"parts": ["Al vacancy", "Al on Zr's site", "Al on Zr's site", "Al on Zr's site", "Zr on Al's site"], "the parts' distances from each other, from an antisite's lattice site": [2.89, 2.89, 5.0, 4.09, 4.09, 5.78, 2.89, 4.09, 2.89, 5.0]}}], "hops, with energies likewise": [{"hop": 1, "from form": 4, "to form": 3, "moves": ["Al goes 2.85 Å along about ⟨101⟩, from Al's site to Al's site"], "saddle, eV": {"r²SCAN": 2.45, "PBEsol": 2.2, "RPBE": 2.08}}, {"hop": 2, "from form": 5, "to form": 6, "moves": ["Al goes 2.87 Å along about ⟨101⟩, from Al's site to Al's site"], "saddle, eV": {"r²SCAN": 2.58, "PBEsol": 2.33, "RPBE": 2.2}}, {"hop": 3, "from form": 9, "to form": 8, "moves": ["Al goes 2.12 Å along about ⟨1-10⟩, from Zr's site to Al's site"], "saddle, eV": {"r²SCAN": 3.16, "PBEsol": 2.85, "RPBE": 2.65}}, {"hop": 4, "from form": 7, "to form": 9, "moves": ["Al goes 2.13 Å along about ⟨110⟩, from Al's site to Zr's site"], "saddle, eV": {"r²SCAN": 3.15, "PBEsol": 2.85, "RPBE": 2.64}}, {"hop": 5, "from form": 8, "to form": 5, "moves": ["Zr goes 2.67 Å along about ⟨110⟩, from Al's site to Zr's site"], "saddle, eV": {"r²SCAN": 3.5, "PBEsol": 3.3, "RPBE": 3.07}, "r²SCAN Vineyard prefactor from form 1, THz": 170.0}, {"hop": 6, "from form": 4, "to form": 7, "moves": ["Zr goes 2.74 Å along about ⟨1-10⟩, from Zr's site to Al's site"], "saddle, eV": {"r²SCAN": 3.55, "PBEsol": 3.35, "RPBE": 3.13}, "r²SCAN Vineyard prefactor from form 1, THz": 200.0}], "directions": {"in any direction": {"the hops in one period of r²SCAN's route, each in some orientation and sense": [6, 4, 3, 5, 2, 2, 5, 3, 4, 6, 1, 1], "limiting hop": {"r²SCAN": 6, "PBEsol": 6, "RPBE": 6}, "migration barrier, eV": {"r²SCAN": 3.55, "PBEsol": 3.35, "RPBE": 3.13, "spread": "0.42 eV, or 13% of their mean size"}, "form 1 isn't on this route, whose barrier from its own lowest form is, in eV": {"r²SCAN": 2.08, "PBEsol": 2.05, "RPBE": 1.89}, "activation energy, with its formation, eV": {"r²SCAN": 5.95, "PBEsol": 5.77, "RPBE": 5.24, "spread": "0.70 eV, or 12% of their mean size"}, "r²SCAN migration volume": 5.4, "r²SCAN barrier in the fixed cell, with the structures' own k-points and smearing, eV": {"our DFT code": 3.58, "VASP's single points on our DFT code's structures": 3.57}, "rates": {"r²SCAN unstable mode, i THz": 2.6, "r²SCAN Vineyard prefactor from form 1, in the fixed cell, THz": 200.0, "prefactor with thermal expansion, as used, THz": 960.0, "log10 of the passages over one such saddle each way, per second, over the number of defects in the lowest form": {"100 °C": {"r²SCAN": -32.9, "PBEsol": -30.3, "RPBE": -27.3, "spread": 5.6}, "300 °C": {"r²SCAN": -16.2, "PBEsol": -14.5, "RPBE": -12.5, "spread": 3.7}, "400 °C": {"r²SCAN": -11.6, "PBEsol": -10.1, "RPBE": -8.4, "spread": 3.2}}}, "log10 of the defect's own diffusion coefficient at 300 °C, in cm²/s": {"r²SCAN": -31.7, "PBEsol": -29.9, "RPBE": -28.0}, "limiting saddle, in r²SCAN": {"moving atoms": [{"element": "Zr", "off the straight line": 0.07, "neighbours": {"Al": "1 at 2.68, 2 at 2.70, 1 at 2.74, 1 at 2.96, 1 at 3.01, 1 at 3.16"}, "Bader charge": 0.69, "Bader volume": 19.7}], "structure": {"elements, in order": "Al82Zr25", "positions": [[-0.1013, 1.8519, 1.7902], [1.9852, 0.0565, 2.0244], [2.0163, 2.0068, -0.0466], [-0.0791, 1.9253, 6.2471], [1.9515, 0.0867, 6.0566], [0.1103, 0.1829, 4.0093], [0.0012, 1.9717, 10.3018], [1.9968, -0.0123, 10.2855], [2.0118, 2.0236, 8.2319], [0.0084, 6.0235, 2.1528], [2.1521, 4.1838, 1.9186], [2.065, 6.1399, -0.0185], [-0.0046, 6.0451, 6.0605], [2.0906, 4.12, 6.2046], [1.978, 6.0031, 4.0938], [-0.0009, 6.1346, 10.207], [2.0505, 4.077, 10.2245], [2.036, 6.1289, 8.1739], [0.0009, 10.2951, 2.0934], [2.0114, 8.1394, 2.0643], [2.0002, 10.2576, 0.0205], [0.0017, 10.3095, 6.0333], [2.0136, 8.1541, 6.106], [1.9646, 10.3009, 4.0794], [-0.0093, 10.2321, 10.2708], [2.0272, 8.1885, 10.2235], [2.0151, 10.2371, 8.1565], [3.9942, 2.0717, 2.0706], [6.1104, 0.0146, 2.0548], [6.1295, 2.0619, 0.0103], [3.9946, 2.067, 6.0873], [6.1087, 0.0122, 6.1343], [6.0938, 2.0612, 4.0886], [4.0898, 2.0303, 10.219], [6.1162, 0.0023, 10.1965], [6.1253, 2.0398, 8.1602], [4.1151, 6.1447, 2.0374], [6.1429, 4.0903, 2.0343], [6.155, 6.1479, 0.0058], [4.0803, 6.134, 6.1344], [6.137, 4.077, 6.1454], [6.1355, 6.1495, 4.0852], [4.0793, 6.1532, 10.2049], [6.1593, 4.0866, 10.2072], [6.1446, 6.1415, 8.1728], [4.0705, 10.2406, 2.0539], [6.1301, 8.1889, 2.0507], [6.1259, 10.2003, 0.0171], [4.0563, 10.2346, 6.1107], [6.1246, 8.1998, 6.1276], [6.1116, 10.2158, 4.0879], [4.0629, 10.2306, 10.2227], [6.1391, 8.1872, 10.2145], [6.1222, 10.2202, 8.1541], [8.2006, 2.035, 2.0551], [10.2299, -0.029, 2.0274], [10.2273, 1.9835, -0.0363], [8.2138, 2.0426, 6.1146], [10.2527, -0.0183, 6.081], [10.3049, 2.0287, 4.087], [8.1583, 2.0357, 10.2233], [10.2514, -0.0154, 10.2928], [10.228, 2.0134, 8.2063], [8.1998, 6.1224, 2.066], [10.336, 4.056, 2.1574], [10.2213, 6.1152, 0.032], [8.2041, 6.1229, 6.119], [10.3131, 4.0654, 6.0344], [10.26, 6.0711, 4.095], [8.2077, 6.1346, 10.2163], [10.2218, 4.0837, 10.2317], [10.2321, 6.1181, 8.1575], [8.1682, 10.2413, 2.0566], [10.2508, 8.1698, 2.0771], [10.2644, 10.2637, 0.0211], [8.1781, 10.2321, 6.1146], [10.2369, 8.1819, 6.099], [10.3015, 10.3107, 4.0782], [8.1897, 10.2191, 10.2272], [10.2321, 8.164, 10.2279], [10.2271, 10.2261, 8.1606], [0.0137, -0.0868, 0.0008], [-0.0161, -0.0363, 8.212], [0.0061, 4.1248, -0.0127], [0.8776, 3.0373, 4.0028], [-0.0031, 4.0798, 8.2054], [0.0002, 8.1177, 0.0193], [0.003, 8.1433, 4.0957], [-0.0051, 8.1692, 8.1571], [4.1248, 0.0149, 0.0085], [4.0927, 0.0158, 4.0874], [4.0618, 0.0103, 8.1543], [4.1353, 4.1065, -0.0423], [4.132, 4.1248, 4.0832], [4.099, 4.0814, 8.1973], [4.0807, 8.1816, 0.0086], [4.0643, 8.1714, 4.0862], [4.0605, 8.1918, 8.163], [8.1019, 0.0001, -0.0024], [8.1247, 0.0158, 4.0941], [8.1636, -0.0016, 8.1723], [8.1854, 4.09, 0.015], [8.1502, 4.084, 4.0909], [8.1971, 4.0748, 8.1659], [8.1932, 8.1768, 0.022], [8.1699, 8.1831, 4.0883], [8.1981, 8.1879, 8.1627]]}}}}, "for reference, copper's vacancy, calculated alike": {"migration barrier, eV": {"r²SCAN": 0.81, "PBEsol": 0.82, "RPBE": 0.69}, "activation energy, with its formation, eV": {"r²SCAN": 1.96, "PBEsol": 2.07, "RPBE": 1.68}}, "run_times": ["r²SCAN relaxation of the crystal, and its stresses in each functional, in our DFT code (4 atoms): 23 s on 16 vCPUs (AMD EPYC).", "r²SCAN relaxation in our DFT code, 10 runs (107 to 108 atoms): 11 to 54 s each on 16 vCPUs (AMD EPYC).", "r²SCAN single point, with a search for lower electronic states, in our DFT code (108 atoms): 162 s on 16 vCPUs (AMD EPYC).", "PBEsol single point, with a search for lower electronic states, in our DFT code (108 atoms): 92 s on 16 vCPUs (AMD EPYC).", "RPBE single point, with a search for lower electronic states, in our DFT code (108 atoms): 73 s on 16 vCPUs (AMD EPYC).", "r²SCAN vibrations in our DFT code, 4 runs (107 to 108 atoms): 9 to 366 s each on one H200.", "search for forms and paths on a learned potential (107 atoms): 765 s on 16 vCPUs (AMD EPYC).", "r²SCAN single points on proposed structures in our DFT code, 5 runs (107 atoms): 73 to 163 s each on 16 vCPUs (AMD EPYC).", "r²SCAN climbing-image elastic band in our DFT code, 6 runs (107 atoms): 13 to 19 s each on one H200.", "r²SCAN single point, with a search for lower electronic states, in our DFT code, 15 runs (107 atoms): 13 to 16 s each on one H200.", "PBEsol single point, with a search for lower electronic states, in our DFT code, 15 runs (107 atoms): 10 to 17 s each on one H200.", "RPBE single point, with a search for lower electronic states, in our DFT code, 15 runs (107 atoms): 10 to 13 s each on one H200."]}